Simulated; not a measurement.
{"formula": "HfZrPt", "space_group": "Pnma", "property": "plasma frequency and Fermi velocity", "method": {"name": "r²SCAN", "program": "The DFT code and BoltzTraP2 26.3.1", "known_error": "In our tests on 28 metals, its plasma frequencies missed the measured ones by 13% in the median and were mostly too high, most of all in the magnets Fe and FeSn, at 1.7 and 2.6 times the measured."}, "notes": ["BoltzTraP2 interpolated the bands from 990 irreducible k-points. The sums over the Fermi surface are at 300 K, without spin–orbit coupling. The plasma frequency is Drude's, unscreened. All electrons are taken to have one mean free path λ, which isn't calculated. Correlations that make electrons heavier are left out."], "caution": "The crystal's structure or ground state is in some doubt; see the notes after the results.", "structure": {"cell": {"a": 6.734, "b": 4.528, "c": 8.097}, "sites": [["Hf", "4c", 0.1553, 0.25, 0.0821], ["Zr", "4c", 0.0122, 0.25, 0.6779], ["Pt", "4c", 0.2576, 0.25, 0.4086]], "relaxed_in": "r²SCAN", "starting_structure": "a guess, made by putting other elements into another crystal's structure, and relaxing or resizing it with learned potentials"}, "values": {"plasma_frequency_eV": 2.03, "rms_fermi_velocity_1e5_m_per_s": 2.22, "resistivity_times_mean_free_path_1e-16_ohm_m2": 30.5, "lowest_plasma_frequency_eV": 1.56, "highest_plasma_frequency_eV": 2.58, "resistivity_times_mean_free_path_along_best_axis_1e-16_ohm_m2": 21.2, "resistivity_times_mean_free_path_along_worst_axis_1e-16_ohm_m2": 45.0}, "ground_state": {"method": "r²SCAN", "program": "dft", "energy_above_hull_meV_per_atom": 0, "magnetic_order": "none"}, "notes_on_the_results": {"notes": ["The plasma frequency is 2.58 eV along a, 1.80 along b and 1.56 along c, with a root mean square of 2.03. On their own k-mesh, these sums have 0.65 states per eV and atom at the Fermi level.", "The resistivity times λ is 21.2 × 10⁻¹⁶ Ω m² along a, 34.3 along b and 45.0 along c, with a harmonic mean of 30.5.", "The remaining notes are on the crystal's structure and ground state.", "Learned potentials relaxed some other structures of this formula and put them higher, and DFT didn't calculate them, so one may still be lower."]}, "run_times": {"this_property": ["r²SCAN single point with band energies, 7 runs (12 atoms, 200 k-points): from 10 s (bands at 60 k-points) to 51 s (bands at 990 k-points) on 16 vCPUs (AMD EPYC), summing to 2.8 min.", "BoltzTraP2, band interpolation and Boltzmann transport, 4 runs (12 atoms, 10 bands): from 3 s (60 irreducible k-points) to 7 s (990 irreducible k-points) on 4 vCPUs (Intel Xeon), summing to 16 s.", "Together these used 45 vCPU-minutes."]}}